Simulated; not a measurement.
{"material": "P6/mmm YSi₂(10-11) on P-3m1 SrMg₂As₂(0001)", "family": "metals on semiconductors and insulators", "design": {"substrate": "SrMg2As2", "film": "YSi2 P6/mmm", "fit": 1}, "method": "One abrupt interface between two stoichiometric slabs in vacuum, at 0 K, with the film strained to the substrate. Indices are on the axes of each space group's standard setting. Each crystal was relaxed beforehand in r²SCAN+rVV10 in VASP. The learned potential PET-MAD ranked its faces and endings, and with D3 chose the arrangement, and but for magnetic metals and some other magnets set the film's thinning and inner displacements and each slab's far face, which DFT holds as they are. r²SCAN+rVV10 in our DFT code (PAW, 480 eV, dipole correction) relaxed up to 6 Å on each side of the interface, and the same atoms of each slab alone, for up to three pairs of endings. The values are those of the pair with the highest work of separation less the cost of its two cuts, which is the potential's less what the bare slabs gain in DFT. Band edges are those of the unstrained bulk crystals in HSE06, plus any spin–orbit shift from r²SCAN in VASP, lined up by the atoms' potentials in each slab's middle, and followed to the interface along any field there.", "check_against_measurements": {"summary": "The barriers were compared with published measurements on 249 pairs, whatever face was measured and with a pair's two barriers related by its measured gap, and were 0.45 eV off for electrons and 0.53 for holes (root mean square), with the largest misses on wide gaps. Their differences between two substrates under one metal beat predicting none, though for electrons only narrowly without the gaps of over 5 eV, but those between two metals on one substrate didn't: they were 0.44 eV off against 0.38, though 70% of those measured at 0.2 eV or more had the right sign. The works were compared with those of 62 pairs, mostly from liquid drops on ceramics or glass and then raised by 28% (the median by which the solid metals' calculated surface energies exceed their liquids' measured surface tensions), and were 0.76 J/m² too high on average, most of all on nitrides, SiC and diamond, and their differences were worse than predicting none (1.04 against 0.54 J/m²). The dipole is unchecked. Where two metals' barriers were calculated to differ by 0.65 eV or more, the measured difference was typically a third of that, so a ranking of metals is the calculation's, and may not hold in real contacts. The 25 electron barriers that were calculated at 0.6 eV or less, with 1.5 eV or more for holes, were 0.5 eV too low on average. About a fifth of the library was added after this comparison: most of its magnets, ordered alloys and semimetals, every crystal of over 24 atoms, and those with Pr, Nd or a noble gas. Eleven electron barriers with those metals, seven of them Cr's, were then 0.77 eV off, or 0.43 without Cr on BN, which was 2.2 eV too low. Three more were stopped unfinished.", "properties": {"electron barrier": {"bar": "missed, with an error in a change of substrate of 0.63 eV, against a bar of 0.40 and 1.31 for predicting no change", "least_change_taken_as_resolved": "0.65 eV"}, "hole barrier": {"bar": "missed, with an error in a change of substrate of 0.80 eV, against a bar of 0.40 and 1.71 for predicting no change", "least_change_taken_as_resolved": "0.8 eV"}}, "failed": {"a barrier's change between two metals on one substrate": "an error of 0.44 eV, against a bar of 0.40 and 0.38 for predicting no change", "work of separation": "an error in a change of 1.04 J/m², against a bar of 0.45 and 0.54 for predicting no change"}}, "known_limit": "Against measurements of liquid metals on crystals with a gap, this method's works of separation did worse than predicting no change. They are those of ideal, clean faces, and can be many times the measured ones, above all on diamond, SiC and nitrides.", "warnings": ["Nothing tests how far the two crystals would react in time, or whether this interface could be grown. Other faces, endings or oxygen contents can give very different values."], "substrate": {"formula": "SrMg2As2", "space_group": "P-3m1", "lattice_lengths_A": [4.402, 4.402, 7.389], "face": "(0001)", "cells_in_the_ending": 1, "outer_planes_before_relaxing": "Mg, As at 0.8 Å, Sr at 2.7 Å", "on_the_relaxed_bare_face": "each element's outermost atom lies at a depth of 0.0 Å for Mg, 0.6 Å for As and 2.6 Å for Sr", "hse06_gap_eV": 1.86, "r2scan_rvv10_gap_without_spin_orbit_coupling_eV": 1.7, "spin_orbit_coupling_included": true, "bare_ionisation_energy_eV": 4.18, "bare_electron_affinity_eV": 2.33}, "film": {"formula": "YSi2", "space_group": "P6/mmm", "lattice_lengths_A": [4.067, 4.067, 3.975], "face": "(10-11)", "cells_in_the_ending": 1, "outer_planes_before_relaxing": "Si, Y at 0.4 Å, Si at 0.9 Å, Si at 2.6 Å", "on_the_relaxed_bare_face": "each element's outermost atom lies at a depth of 0.0 Å for Si and 0.6 Å for Y", "note": "The lattice lengths are the unstrained crystal's, and the bare levels the strained film's.", "bare_work_function_eV": 4.09}, "fit": "6 cells of YSi₂(10-11) on 8 of SrMg₂As₂(0001), with [2-1-1-3] along [5-4-10], in 134.3 Å² and 210 atoms; the film is strained by +3.3% and +0.3% in the plane and −1.0% along its normal", "values": {"electron_barrier_eV": 1.22, "hole_barrier_eV": 0.63, "work_of_separation_J_per_m2": 0.91, "shortest_distance_across_A": 2.69, "interface_dipole_eV": 0.55}, "standard_errors": {}, "definitions": {"electron_barrier_eV": "The substrate's conduction edge less the Fermi level.", "hole_barrier_eV": "The Fermi level less the substrate's valence edge.", "work_of_separation_J_per_m2": "The energy to part the interface into two relaxed slabs, with the film still strained.", "shortest_distance_across_A": "The shortest distance between an atom of the substrate and one of the film.", "interface_dipole_eV": "How far joining raises the film's levels against the substrate's, from where a common vacuum level puts them."}, "search": ["the learned potential PET-MAD, with D3's dispersion, relaxed 32 placings, and has a work of separation of 0.99 J/m² for this one", "SrMg₂As₂ ends, before relaxing and in one cell of its face, in Mg, As at 0.8 Å, Sr at 2.7 Å", "YSi₂ ends, before relaxing and in one cell of its face, in Si, Y at 0.4 Å, Si at 0.9 Å, Si at 2.6 Å"], "other_endings": [], "bonding": "shortest distance across 2.69 Å (Si–Mg, the film's atom first); contacts within 1.17 times their covalent radii and 0.7 Å of both atoms' shortest: Si–Mg 6.0 per nm² at 2.69–2.94 Å, Y–As 3.7 per nm² at 3.08–3.48 Å, Y–Mg 4.5 per nm² at 3.38–3.50 Å", "structure": {"cell_A": [[-2.201, 11.437, 0.0], [-11.005, -3.812, 0.0], [0.0, 0.0, 48.0]], "symbols": "Mg As Sr As Mg Mg As Sr As Mg Mg As Sr As Mg Mg As Sr As Mg Mg As Sr As Mg Mg As Sr As Mg Mg As Sr As Mg Mg As Sr As Mg Mg As Sr As Mg Mg As Sr As Mg Mg As Sr As Mg Mg As Sr As Mg Mg As Sr As Mg Mg As Sr As Mg Mg As Sr As Mg Mg As Sr As Mg Mg As Sr As Mg Mg As Sr As Mg Mg As Sr As Mg Mg As Sr As Mg Mg As Sr As Mg Mg As Sr As Mg Mg As Sr As Mg Mg As Sr As Mg Si Y Si Si Y Si Si Y Si Si Y Si Si Y Si Si Y Si Si Y Si Si Y Si Si Y Si Si Y Si Si Y Si Si Y Si Si Y Si Si Y Si Si Y Si Si Y Si Si Y Si Si Y Si Si Y Si Si Y Si Si Y Si Si Y Si Si Y Si Si Y Si Si Y Si Si Y Si Si Y Si Si Y Si Si Y Si Si Y Si", "substrate_atoms": 120, "positions_from_the_learned_potential_A": [[-6.61, 1.27, 7.23], [-8.81, 2.54, 7.81], [-8.8, 0.0, 9.83], [-6.6, 1.27, 11.74], [-8.8, 2.54, 12.55], [-6.6, 1.27, 14.45], [-8.8, 2.54, 15.26], [-8.8, -0.0, 17.19], [-6.6, 1.27, 19.13], [-8.8, 2.54, 19.94], [-6.6, 1.27, 21.84], [-8.79, 2.53, 22.67], [-8.84, -0.01, 24.64], [-6.72, 1.2, 26.74], [-8.85, 2.68, 27.43], [-8.81, 5.09, 7.23], [-11.01, 6.36, 7.81], [-11.0, 3.82, 9.83], [-8.8, 5.08, 11.74], [-11.0, 6.35, 12.55], [-8.8, 5.08, 14.45], [-11.0, 6.35, 15.26], [-11.0, 3.81, 17.19], [-8.8, 5.08, 19.13], [-11.0, 6.35, 19.94], [-8.8, 5.08, 21.84], [-11.0, 6.34, 22.62], [-10.97, 3.78, 24.53], [-8.66, 5.2, 26.62], [-10.96, 6.26, 27.1], [-2.21, 1.27, 7.23], [-4.4, 2.54, 7.81], [-4.4, 0.0, 9.83], [-2.2, 1.27, 11.74], [-4.4, 2.54, 12.55], [-2.2, 1.27, 14.45], [-4.4, 2.54, 15.26], [-4.4, -0.0, 17.19], [-2.2, 1.27, 19.13], [-4.4, 2.54, 19.94], [-2.2, 1.27, 21.84], [-4.4, 2.56, 22.68], [-4.43, 0.04, 24.57], [-2.34, 1.15, 26.71], [-4.53, 2.56, 27.48], [-4.41, 5.09, 7.23], [-6.61, 6.36, 7.81], [-6.6, 3.82, 9.83], [-4.4, 5.08, 11.74], [-6.6, 6.35, 12.55], [-4.4, 5.08, 14.45], [-6.6, 6.35, 15.26], [-6.6, 3.81, 17.19], [-4.4, 5.08, 19.13], [-6.6, 6.35, 19.94], [-4.4, 5.08, 21.84], [-6.6, 6.33, 22.63], [-6.59, 3.82, 24.65], [-4.33, 5.16, 26.74], [-6.47, 6.56, 27.22], [-6.61, 8.9, 7.23], [-6.61, -1.27, 7.81], [-8.8, 7.63, 9.83], [-6.6, 8.9, 11.74], [-6.6, -1.27, 12.55], [-6.6, 8.9, 14.45], [-6.6, -1.27, 15.26], [-8.8, 7.62, 17.19], [-6.6, 8.9, 19.13], [-6.6, -1.27, 19.94], [-6.6, 8.9, 21.84], [-6.62, -1.26, 22.64], [-8.81, 7.61, 24.49], [-6.59, 8.9, 26.15], [-6.59, -1.46, 27.15], [-8.81, -2.54, 7.23], [-11.01, -1.27, 7.81], [-11.0, -3.81, 9.83], [-8.8, -2.54, 11.74], [-11.0, -1.27, 12.55], [-8.8, -2.54, 14.45], [-11.0, -1.27, 15.26], [0.0, 0.0, 17.19], [-8.8, -2.54, 19.13], [-11.0, -1.27, 19.94], [-8.8, -2.54, 21.84], [-11.02, -1.25, 22.66], [-0.02, 0.02, 24.52], [-8.87, -2.62, 26.43], [-11.09, -1.39, 27.36], [-11.01, 1.27, 7.23], [-2.2, 6.36, 7.81], [-2.2, 3.82, 9.83], [-11.0, 1.27, 11.74], [-2.2, 6.35, 12.55], [-11.0, 1.27, 14.45], [-2.2, 6.35, 15.26], [-2.2, 3.81, 17.19], [-11.0, 1.27, 19.13], [-2.2, 6.35, 19.94], [-11.0, 1.27, 21.84], [-2.18, 6.33, 22.64], [-2.22, 3.81, 24.69], [-11.04, 1.27, 26.75], [-2.14, 6.58, 27.31], [-2.21, 8.9, 7.23], [-4.4, 10.17, 7.81], [-4.4, 7.63, 9.83], [-2.2, 8.9, 11.74], [-4.4, 10.17, 12.55], [-2.2, 8.9, 14.45], [-4.4, 10.17, 15.26], [-4.4, 7.62, 17.19], [-2.2, 8.9, 19.13], [-4.4, 10.17, 19.94], [-2.2, 8.9, 21.84], [-4.41, 10.18, 22.61], [-4.37, 7.6, 24.46], [-2.14, 8.92, 26.22], [-4.37, 9.96, 27.07], [-5.76, 9.76, 40.77], [-8.15, 7.94, 40.11], [-5.42, -0.37, 40.03], [-6.28, 6.68, 38.06], [-5.73, 9.85, 37.65], [-8.16, 7.85, 37.22], [-7.86, 9.46, 35.5], [-6.23, 6.84, 35.06], [-5.71, 9.93, 34.62], [-3.2, 0.05, 32.86], [-5.66, -1.95, 32.52], [-6.22, 6.94, 31.99], [-6.05, 8.11, 29.88], [-4.36, 5.64, 29.8], [-5.54, -1.7, 29.6], [-4.66, 4.04, 40.77], [-7.04, 2.22, 40.11], [-6.52, 5.35, 40.03], [-5.18, 0.97, 38.06], [-4.63, 4.13, 37.65], [-7.06, 2.13, 37.22], [-6.76, 3.74, 35.5], [-5.13, 1.12, 35.06], [-4.61, 4.22, 34.62], [-4.34, 5.78, 32.84], [-6.75, 3.77, 32.49], [-5.06, 1.24, 32.07], [-4.76, 2.73, 30.27], [-3.07, 0.24, 29.87], [-6.73, 3.84, 29.44], [-7.6, -1.04, 40.77], [-9.98, -2.86, 40.11], [-9.45, 0.26, 40.03], [-10.31, 7.32, 38.06], [-7.57, -0.95, 37.65], [-9.99, -2.95, 37.22], [-9.69, -1.34, 35.5], [-10.27, 7.47, 35.06], [-7.55, -0.87, 34.62], [-7.23, 0.7, 32.85], [-9.65, -1.28, 32.52], [-10.24, 7.57, 32.07], [-7.7, -2.53, 30.14], [-8.49, 6.25, 29.89], [-9.46, -1.1, 29.54], [-8.7, 4.68, 40.77], [-11.08, 2.86, 40.11], [-10.55, 5.98, 40.03], [-9.21, 1.6, 38.06], [-8.67, 4.76, 37.65], [-11.09, 2.76, 37.22], [-10.79, 4.38, 35.5], [-9.17, 1.75, 35.06], [-8.65, 4.85, 34.62], [-8.36, 6.4, 32.86], [-10.81, 4.4, 32.49], [-9.14, 1.85, 32.03], [-8.94, 3.29, 30.17], [-7.09, 0.8, 29.78], [-10.89, 4.56, 29.44], [-11.63, -0.41, 40.77], [-3.01, 1.59, 40.11], [-2.48, 4.71, 40.03], [-1.14, 0.33, 38.06], [-11.6, -0.32, 37.65], [-3.02, 1.49, 37.22], [-2.72, 3.1, 35.5], [-1.1, 0.48, 35.06], [-11.58, -0.23, 34.62], [-11.3, 1.35, 32.85], [-2.68, 3.17, 32.51], [-1.03, 0.63, 32.08], [-0.64, 2.08, 30.25], [-12.41, 7.06, 30.01], [-2.55, 3.27, 29.49], [-12.73, 5.31, 40.77], [-4.11, 7.31, 40.11], [-3.58, 10.43, 40.03], [-2.24, 6.05, 38.06], [-12.7, 5.4, 37.65], [-4.12, 7.21, 37.22], [-3.82, 8.82, 35.5], [-2.2, 6.2, 35.06], [-12.68, 5.49, 34.62], [-12.4, 7.06, 32.9], [-3.84, 8.85, 32.51], [-2.19, 6.31, 32.01], [-2.06, 7.63, 30.02], [-11.22, 1.31, 29.77], [-3.91, 9.09, 29.59]], "relaxed_positions_A": [[-6.61, 1.27, 7.23], [-8.81, 2.54, 7.81], [-8.8, 0.0, 9.83], [-6.6, 1.27, 11.74], [-8.8, 2.54, 12.55], [-6.6, 1.27, 14.45], [-8.8, 2.54, 15.26], [-8.8, 0.0, 17.19], [-6.6, 1.27, 19.13], [-8.8, 2.54, 19.94], [-6.6, 1.27, 21.84], [-8.79, 2.53, 22.67], [-8.82, -0.02, 24.64], [-6.68, 1.19, 26.74], [-8.81, 2.64, 27.42], [-8.81, 5.09, 7.23], [-11.01, 6.36, 7.81], [-11.0, 3.82, 9.83], [-8.8, 5.08, 11.74], [-11.0, 6.35, 12.55], [-8.8, 5.08, 14.45], [-11.0, 6.35, 15.26], [-11.0, 3.81, 17.19], [-8.8, 5.08, 19.13], [-11.0, 6.35, 19.94], [-8.8, 5.08, 21.84], [-11.0, 6.34, 22.62], [-10.96, 3.78, 24.54], [-8.66, 5.17, 26.63], [-10.96, 6.25, 27.12], [-2.21, 1.27, 7.23], [-4.4, 2.54, 7.81], [-4.4, 0.0, 9.83], [-2.2, 1.27, 11.74], [-4.4, 2.54, 12.55], [-2.2, 1.27, 14.45], [-4.4, 2.54, 15.26], [-4.4, 0.0, 17.19], [-2.2, 1.27, 19.13], [-4.4, 2.54, 19.94], [-2.2, 1.27, 21.84], [-4.4, 2.55, 22.68], [-4.42, 0.02, 24.58], [-2.29, 1.14, 26.7], [-4.47, 2.54, 27.48], [-4.41, 5.09, 7.23], [-6.61, 6.36, 7.81], [-6.6, 3.82, 9.83], [-4.4, 5.08, 11.74], [-6.6, 6.35, 12.55], [-4.4, 5.08, 14.45], [-6.6, 6.35, 15.26], [-6.6, 3.81, 17.19], [-4.4, 5.08, 19.13], [-6.6, 6.35, 19.94], [-4.4, 5.08, 21.84], [-6.6, 6.33, 22.63], [-6.58, 3.8, 24.65], [-4.34, 5.13, 26.72], [-6.48, 6.51, 27.21], [-6.61, 8.9, 7.23], [-6.61, -1.27, 7.81], [-8.8, 7.63, 9.83], [-6.6, 8.9, 11.74], [-6.6, -1.27, 12.55], [-6.6, 8.9, 14.45], [-6.6, -1.27, 15.26], [-8.8, 7.62, 17.19], [-6.6, 8.9, 19.13], [-6.6, -1.27, 19.94], [-6.6, 8.9, 21.84], [-6.62, -1.26, 22.64], [-8.8, 7.6, 24.5], [-6.56, 8.88, 26.2], [-6.57, -1.46, 27.17], [-8.81, -2.54, 7.23], [-11.01, -1.27, 7.81], [-11.0, -3.81, 9.83], [-8.8, -2.54, 11.74], [-11.0, -1.27, 12.55], [-8.8, -2.54, 14.45], [-11.0, -1.27, 15.26], [0.0, 0.0, 17.19], [-8.8, -2.54, 19.13], [-11.0, -1.27, 19.94], [-8.8, -2.54, 21.84], [-11.02, -1.26, 22.66], [-0.02, -0.0, 24.53], [-8.84, -2.64, 26.44], [-11.04, -1.39, 27.35], [-11.01, 1.27, 7.23], [-2.2, 6.36, 7.81], [-2.2, 3.82, 9.83], [-11.0, 1.27, 11.74], [-2.2, 6.35, 12.55], [-11.0, 1.27, 14.45], [-2.2, 6.35, 15.26], [-2.2, 3.81, 17.19], [-11.0, 1.27, 19.13], [-2.2, 6.35, 19.94], [-11.0, 1.27, 21.84], [-2.18, 6.33, 22.64], [-2.21, 3.79, 24.68], [-11.02, 1.27, 26.75], [-2.15, 6.52, 27.28], [-2.21, 8.9, 7.23], [-4.4, 10.17, 7.81], [-4.4, 7.63, 9.83], [-2.2, 8.9, 11.74], [-4.4, 10.17, 12.55], [-2.2, 8.9, 14.45], [-4.4, 10.17, 15.26], [-4.4, 7.62, 17.19], [-2.2, 8.9, 19.13], [-4.4, 10.17, 19.94], [-2.2, 8.9, 21.84], [-4.41, 10.17, 22.62], [-4.37, 7.6, 24.47], [-2.13, 8.9, 26.25], [-4.35, 9.96, 27.09], [-5.88, 9.9, 40.86], [-8.27, 8.08, 40.19], [-5.54, -0.23, 40.12], [-6.4, 6.82, 38.15], [-5.85, 9.99, 37.73], [-8.28, 7.99, 37.3], [-7.98, 9.6, 35.58], [-6.36, 6.97, 35.14], [-5.83, 10.07, 34.71], [-3.24, 0.1, 32.88], [-5.72, -1.84, 32.59], [-6.23, 7.08, 31.99], [-6.06, 8.07, 29.71], [-4.36, 5.63, 29.85], [-5.55, -1.72, 29.64], [-4.78, 4.18, 40.86], [-7.17, 2.36, 40.19], [-6.64, 5.48, 40.12], [-5.3, 1.1, 38.15], [-4.75, 4.27, 37.73], [-7.18, 2.27, 37.3], [-6.88, 3.88, 35.58], [-5.26, 1.26, 35.14], [-4.73, 4.35, 34.71], [-4.41, 5.84, 32.87], [-6.8, 3.84, 32.56], [-5.11, 1.3, 32.13], [-4.77, 2.72, 30.26], [-3.07, 0.28, 29.92], [-6.74, 3.83, 29.53], [-7.72, -0.9, 40.86], [-10.1, -2.72, 40.19], [-9.57, 0.4, 40.12], [-10.44, 7.46, 38.15], [-7.69, -0.82, 37.73], [-10.11, -2.82, 37.3], [-9.81, -1.2, 35.58], [-10.39, 7.61, 35.14], [-7.67, -0.73, 34.71], [-7.29, 0.75, 32.88], [-9.72, -1.2, 32.59], [-10.24, 7.67, 32.15], [-7.7, -2.59, 30.09], [-8.46, 6.25, 29.94], [-9.47, -1.12, 29.58], [-8.82, 4.81, 40.86], [-11.2, 3.0, 40.19], [-10.67, 6.12, 40.12], [-9.33, 1.74, 38.15], [-8.79, 4.9, 37.73], [-11.21, 2.9, 37.3], [-10.91, 4.51, 35.58], [-9.29, 1.89, 35.14], [-8.77, 4.99, 34.71], [-8.36, 6.44, 32.87], [-10.86, 4.49, 32.57], [-9.19, 1.92, 32.1], [-8.99, 3.28, 30.16], [-7.08, 0.83, 29.84], [-10.92, 4.58, 29.53], [-11.75, -0.27, 40.86], [-3.13, 1.73, 40.19], [-2.6, 4.85, 40.12], [-1.26, 0.47, 38.15], [-11.72, -0.18, 37.73], [-3.14, 1.63, 37.3], [-2.84, 3.24, 35.58], [-1.22, 0.62, 35.14], [-11.7, -0.09, 34.71], [-11.38, 1.41, 32.89], [-2.75, 3.25, 32.58], [-1.06, 0.71, 32.14], [-0.64, 2.09, 30.24], [-12.4, 7.12, 30.05], [-2.54, 3.27, 29.58], [-12.85, 5.45, 40.86], [-4.23, 7.44, 40.19], [-3.7, 10.57, 40.12], [-2.36, 6.19, 38.15], [-12.82, 5.54, 37.73], [-4.24, 7.35, 37.3], [-3.94, 8.96, 35.58], [-2.32, 6.34, 35.14], [-12.8, 5.62, 34.71], [-12.42, 7.1, 32.92], [-3.89, 8.96, 32.59], [-2.25, 6.41, 32.06], [-2.09, 7.61, 29.96], [-11.22, 1.33, 29.82], [-3.92, 9.09, 29.64]], "largest_force_eV_per_A": 0.024}, "run_times": ["structure search with the learned potential PET-MAD and D3 (210 atoms): 185 s on 16 vCPUs (AMD EPYC).", "r²SCAN+rVV10 potentials and edges of a bulk crystal in our DFT code (5 atoms): 5 s on 16 vCPUs (AMD EPYC).", "HSE06 band edges of a bulk crystal in our DFT code (5 atoms): 12 s on 16 vCPUs (AMD EPYC).", "r²SCAN+rVV10 relaxation of a slab in our DFT code, 3 runs (90 to 210 atoms): 178 to 1,002 s each on 16 vCPUs (Intel Xeon).", "r²SCAN+rVV10 single point of a slab in our DFT code (210 atoms): 349 s on 60 vCPUs (AMD EPYC).", "r²SCAN+rVV10 single point of a slab in our DFT code, 2 runs (90 to 120 atoms): 134 to 457 s each on 16 vCPUs (Intel Xeon)."]}